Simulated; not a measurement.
{"film": "amorphous In–Ga–Zn oxide (In:Ga:Zn = 2:1:1)", "defect": "an added O₂ molecule", "series": "O₂ molecules in amorphous In–Ga–Zn oxide (In:Ga:Zn = 2:1:1), from site to site", "method": "Plane-wave PAW DFT in our DFT code, at the one k-point (¼, ¼, ¼) and at the film's own fixed lattice. r²SCAN found the structures, with the middle of a smooth cutoff at 330 eV in the searches and then at 540 eV. HSE06, DD-PBE0 and HISS are single points at those structures, at 510 eV. DD-PBE0 has 1/ε∞ = 0.267 of exact exchange, by the film's calculated ε∞, and HISS is a double range-separated hybrid. An even number of electrons was relaxed without spin, and then tested for a lower magnetic state in r²SCAN, but not in the hybrids. \"HSE06, relaxed\" is no single point, but has each structure converged again in HSE06. At each charge DFT relaxed starting structures about the site. Where a first round of those gave a form of the wanted sort, with an even number of electrons, a learned potential proposed more. The lowest form of that sort was taken, which needn't be the lowest in the cell. Where hops were searched, it then settled, step by step, into any lower minimum that it reaches with its charge kept, either over less than 0.2 eV or, if that minimum is no hop away, by a way no higher than its lowest hop. The film wasn't annealed about it. The two added O stay bonded: as a molecule at 0, a superoxide at −1 and a peroxide at −2. Unlike other even forms, the molecule was relaxed with spin, as a triplet, and has to keep at least 1.4 of its spin of 2 on its own atoms. Two separate added O may lie lower, and so may the charge −4, as two oxide ions. The first starts lay within about 3.5 Å of the chosen O, and were followed wherever they relaxed to. No dispersion correction was added, which would lower a molecule's energy in the film. Its turning and rattling are treated as harmonic vibrations, which is crude in a wide void. A hop moves the defect by over 1.5 Å, or changes which anions are bonded to each other. It keeps its charge all the way, and in r²SCAN has a barrier back of at least 0.15 eV. Ways on which the charge leaves for a band weren't aimed at, and don't count. A hop may only cross the void that it's in, and leaving that can take several times as much, so the lowest doesn't show how mobile it is. It starts beside its cell's widest void, so the barriers to leaving that are probably higher than those between narrower places. Only the triplet's moves to other voids were aimed at, and at most sites only to those in which the molecule has at least 1.6 of its spin. That shuts out narrow voids, and any where it shares its spin with the film's O. A way counts if it keeps 1.4 at every minimum, though it may have less at a saddle. Splitting, or bonding to the film's O as a singlet, may be easier. A hop's barrier is r²SCAN's highest saddle over the start, with no zero-point energy or correction for images. Where it has several, those within 0.1 eV of that one were tested too, and some lower ones, as where its prefactor is large. Its rate adds the waiting time over any of them that lengthens the wait by a quarter or more in some method. An untested one may still be the slowest. A rate is along that one way, and counts no time in any minimum but the start. A hop's end may fall further. A single hop may be undone, so these aren't the activation energies of diffusion. Climbing-image nudged elastic bands (NEBs) ran towards the likeliest neighbouring minima. A saddle was sought at each hump, and any that converged was relaxed down both sides, until saddles, or NEBs with no hump, joined the two ends, or a few rounds had run. The lowest hops found are given, with each sort of end in turn. Rates are from harmonic transition-state theory with quantum modes and no thermal expansion, times Skodje and Truhlar's tunnelling factor for a parabolic barrier. A prefactor is one saddle's rate divided by exp(−barrier/kT), so it includes the zero-point energy, which the barrier leaves out. Every method's rate has r²SCAN's prefactor, in which any other mode within 15 cm⁻¹ of zero counts as 15. The modes are the whole cell's, at the lower cutoff. Structures and charges are r²SCAN's. A way that was still unjoined after a few rounds of NEBs was dropped, unless those put it under every joined hop, in which case more were run. In, Ga and Zn count as bonded to O, F or N within 2.65, 2.35 and 2.5 Å, and to Cl within 0.35 more. Two anions are bonded within 2.1 Å, or 2.3 with Cl. A metal's count of O leaves out an added O₂. Its bond to O is broken or made if it passes that length by 0.15 Å on both sides.", "film's_making": "The film is modelled by 8 cubic, periodic and stoichiometric cells of 171 atoms, with no surface and no hydrogen of their own. A learned potential cooled each from a melt, at 10 K/ps from 1,900 to 700 K, at no pressure. r²SCAN relaxed the cells to zero pressure, though a cube keeps a shear stress of about 1 GPa, and aged them: it put a vacancy (neutral, and +2) or a proton at each O, or a hydride beside each metal atom, relaxed, undid that and relaxed again, and kept any form that was over 0.04 eV lower with no O–O or metal–metal bond. A wider search can still find lower ones. A sputtered or ALD film isn't made so, and its structure may differ.", "known_errors": "At 14 sites of seven such defects in two compositions, r²SCAN's search was repeated with about twice the starts and paths. Two, of F and Cl in an O's place, found lower starts and hadn't ended. Of the others' 14 lowest barriers, eight stayed within 0.05 eV, and six fell, by 3 to 23%, so a lower hop is often missed. Converged again in cells four times as large, in r²SCAN at the lower cutoff, 13 barriers moved by 0.06 eV (root mean square; 4% of their mean), and one of them by about 20%. Another, which moves 26 atoms, didn't converge there. At the same structures, 94 r²SCAN barriers, none of them O₂'s, differed in VASP by 0.05 eV (root mean square; 4% of their mean), and the oxide ion's by 9%. Against the RPA at the same structures, 131 barriers of F, Cl, N₂ and the oxide ion differed by 8% in r²SCAN, 4% in HSE06, 5% in DD-PBE0 and 14% in HISS (root mean squares, over their mean of 1.3 eV). These defects' prefactors weren't tested, and nor was the harmonic approximation.", "lab_check": "We know of no measured barrier or rate that is surely this defect's, so these values are unchecked.", "cell": {"atoms": "In36 Ga18 Zn18 O99", "side_Å": 13.0, "film's_density_g/cm³": 6.1}, "site": "cell 3, site 142, an O that was chosen beside its cell's widest void", "charges": [{"charge": "0", "start": {"it_is": "a triplet O₂ molecule", "bonds": ["O–O at 1.217 Å"], "its_anions": [{"atom": "O", "its_metals_(and_how_many_O_each_has)": "Zn at 2.48 Å (4 O)", "Bader_charge_e": -0.1, "spin": 0.86}, {"atom": "O", "its_metals_(and_how_many_O_each_has)": "none", "Bader_charge_e": -0.05, "spin": 0.92}]}, "other_charges'_lowest_forms,_with_electrons_at_the_conduction_edge": {"−1": {"away_Å": 0.3, "over_this_start,_with_that_move_but_no_barrier_eV": {"r²SCAN": -0.36, "HSE06": -0.59, "DD-PBE0": -0.96, "HISS": -1.07, "HSE06, relaxed": -0.65}}, "−2": {"away_Å": 0.2, "over_this_start,_with_that_move_but_no_barrier_eV": {"r²SCAN": -0.39, "HSE06": -0.78, "DD-PBE0": -1.51, "HISS": -1.62, "HSE06, relaxed": -0.88}}}, "search": "12 relaxations at neighbouring places, 7 NEBs and 6 saddles, some of which may be the same", "hops": [{"hop": "O₂ moves to another place", "its_move_Å": 5.07, "saddles_on_the_way": 1, "film's_change": {"furthest_move": "O by 5.38 Å", "move_over_0.5_Å": "3 O and 1 In", "bonds_broken": "2 In–O", "bonds_made": "2 In–O"}, "saddle": {"its_unstable_mode_moves_most": "O", "bonds": ["O–O at 1.233 Å"], "its_anions": [{"atom": "O", "its_metals_(and_how_many_O_each_has)": "In at 2.41 Å (5 O)", "Bader_charge_e": -0.12, "spin": 0.83}, {"atom": "O", "its_metals_(and_how_many_O_each_has)": "In at 2.33 Å (5 O)", "Bader_charge_e": -0.09, "spin": 0.82}], "moving_O's_metals": "In at 2.33 Å (5 O)", "atoms_within_3.5_Å_of_the_moving_O_xyz": "O 0.00 0.00 0.00; O -0.49 -0.26 -1.10; In 2.05 -0.91 -0.62; O -0.51 2.20 -0.82; O -1.12 -2.40 -0.12; O -0.95 1.86 2.01; In -2.17 1.35 -1.75; O 1.16 -2.05 -2.08; O 3.05 0.35 0.73; Ga -2.75 -1.59 0.27; O 2.28 1.28 -1.85; O 1.69 -2.64 0.73; Ga 1.00 2.58 -1.69; O -3.18 -0.31 -1.04; O -2.87 -0.41 1.73; Ga -0.42 -2.98 -1.76", "imaginary_wavenumber_cm⁻¹": 136}, "end": {"it_is": "a triplet O₂ molecule", "bonds": ["O–O at 1.214 Å"], "its_anions": [{"atom": "O", "its_metals_(and_how_many_O_each_has)": "In at 2.50 Å (5 O)", "Bader_charge_e": -0.11, "spin": 0.82}, {"atom": "O", "its_metals_(and_how_many_O_each_has)": "In at 2.53 Å (5 O)", "Bader_charge_e": -0.05, "spin": 0.9}]}, "end_over_the_start_eV": {"r²SCAN": 0.26, "HSE06": 0.15, "DD-PBE0": 0.13, "HISS": -0.05, "HSE06, relaxed": 0.15}, "barrier_eV": {"r²SCAN": 2.41, "HSE06": 2.47, "DD-PBE0": 2.46, "HISS": 2.41, "HSE06, relaxed": 2.33}, "barrier's_range_across_methods": {"eV": 0.14, "percent_of_their_mean": 6}, "zero-point_change_eV": 0.04, "rates": {"100 °C": {"prefactor_THz": 0.18, "log10_of_the_rate_per_second": {"r²SCAN": -21.4, "HSE06": -22.1, "DD-PBE0": -21.9, "HISS": -21.4, "HSE06, relaxed": -20.2}, "range_in_decades": 1.9}, "250 °C": {"prefactor_THz": 0.21, "log10_of_the_rate_per_second": {"r²SCAN": -11.9, "HSE06": -12.5, "DD-PBE0": -12.3, "HISS": -11.9, "HSE06, relaxed": -11.1}, "range_in_decades": 1.4}, "400 °C": {"prefactor_THz": 0.22, "log10_of_the_rate_per_second": {"r²SCAN": -6.7, "HSE06": -7.1, "DD-PBE0": -7.0, "HISS": -6.7, "HSE06, relaxed": -6.1}, "range_in_decades": 1.1}}}], "notes": ["In r²SCAN, HSE06, DD-PBE0, HISS and relaxed HSE06, another charge's lowest form lies under the top of every hop that was found, so it may sooner change its charge in a film that has free electrons. Doing so in place may take more."]}], "note_on_the_runs": "A run of rough relaxations has up to four, with the time of all and the steps of the longest.", "run_times": ["rough r²SCAN relaxations of a search, in our DFT code, 3 runs (173 atoms): 1,260 to 2,685 s each on 8 vCPUs (AMD EPYC, Intel Xeon).", "rough r²SCAN bands, with their saddles and descents, in our DFT code, 7 runs (173 atoms): 338 to 12,672 s each on 8 vCPUs (AMD EPYC, AMD EPYC 9755, Intel Xeon).", "r²SCAN saddle search and single point, in our DFT code (173 atoms): 2,003 s on 16 vCPUs (Intel Xeon).", "single points in HSE06, DD-PBE0, HISS, with the search for lower states, in our DFT code, 2 runs (173 atoms): 237 to 377 s each on one H100.", "HSE06 saddle search and single point, in our DFT code (173 atoms): 241 s on one H100.", "r²SCAN relaxation and single point, in our DFT code (173 atoms): 733 s on 16 vCPUs (AMD EPYC).", "HSE06 relaxation and single point, in our DFT code (173 atoms): 74 s on one H100.", "the whole cell's rough r²SCAN force constants, by finite differences, in our DFT code, 2 runs (173 atoms): 22,561 to 27,544 s each on 8 vCPUs (Intel Xeon)."]}